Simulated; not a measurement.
{"film": "amorphous In–Ga oxide (In:Ga = 1:2)", "defect": "an oxygen vacancy", "series": "Oxygen vacancies in amorphous In–Ga oxide (In:Ga = 1:2), from site to site", "method": "Plane-wave PAW DFT in our DFT code, at the one k-point (¼, ¼, ¼) and at the film's own fixed lattice. r²SCAN found the structures, with the middle of a smooth cutoff at 330 eV in the searches and then at 540 eV. HSE06, DD-PBE0 and HISS are single points at those structures, at 510 eV. DD-PBE0 has 1/ε∞ = 0.284 of exact exchange, by the film's calculated ε∞, and HISS is a double range-separated hybrid. An even number of electrons was relaxed without spin, and then tested for a lower magnetic state in r²SCAN, but in the hybrids only at saddles with a narrow gap. \"HSE06, relaxed\" is no single point, but has each structure converged again in HSE06. At each charge DFT relaxed starting structures about the site, and for a full shell that stayed there a learned potential proposed more. The lowest form at the site was taken, which needn't be the lowest in the cell. Where hops were searched, it then settled, step by step, into any lower minimum that it reaches with its electrons kept, either over less than 0.2 eV or, if that minimum is no hop away, by a way no higher than its lowest hop. Values are for the settled form unless they say otherwise. A vacancy lies at that O site of the perfect film which is left over when all O are matched to those by the least movement, so it can move while trapped electrons stay on some of the same metals. An ionised one often settles at another site, and its main level then includes that move. Annealing, which wasn't done, would let an ionised one find lower sites and the glass close up further about it, and so raise its levels. A hop moves an O or H by over 1.5 Å to another site, or changes what an H is bonded to. It keeps any trapped electrons at every minimum and saddle on its way, and in r²SCAN has a barrier back of at least 0.15 eV. Its barrier is r²SCAN's highest saddle over the start, with no zero-point energy or correction for images. Where it has several, those within 0.1 eV of that one were tested too, and some lower ones, as where its prefactor is large. Its rate adds the waiting time over any of them that lengthens the wait by a quarter or more in some method. An untested one may still be the slowest. A rate is along that one way, and counts no time in any minimum but the start. A hop's end may fall further. A single hop may be undone, so these aren't the activation energies of diffusion. Climbing-image nudged elastic bands (NEBs) ran towards the likeliest neighbouring minima. A saddle was sought at each hump, and any that converged was relaxed down both sides, until saddles, or NEBs with no hump, joined the two ends, or a few rounds had run. The lowest hops found are given, with each sort of end in turn. Rates are from harmonic transition-state theory with quantum modes and no thermal expansion, times Skodje and Truhlar's tunnelling factor for a parabolic barrier. A prefactor is one saddle's rate divided by exp(−barrier/kT), so it includes the zero-point energy, which the barrier leaves out. Every method's rate has r²SCAN's prefactor, in which any other mode within 15 cm⁻¹ of zero counts as 15. The modes are the whole cell's, at the lower cutoff. Structures and charges are r²SCAN's. In, Ga and Zn count as bonded to O within 2.65, 2.35 and 2.5 Å, and to H within 2.45, 2.2 and 2.25. A bond to O is broken or made if it passes that by 0.15 Å on both sides. Coordinates are in Å from the O, the vacant site, the H or the middle of two H.", "film's_making": "The film is modelled by 8 cubic, periodic and stoichiometric cells of 180 atoms, with no surface and no hydrogen of their own. A learned potential cooled each from a melt, at 10 K/ps from 1,900 to 700 K, at no pressure. r²SCAN relaxed the cells to zero pressure, though a cube keeps a shear stress of about 1 GPa, and aged them: it put a vacancy (neutral, and +2) or a proton at each O, or a hydride beside each metal atom, relaxed, undid that and relaxed again, and kept any form that was over 0.04 eV lower with no O–O or metal–metal bond. A wider search can still find lower ones. A sputtered or ALD film isn't made so, and its structure may differ.", "known_errors": "At 34 sites r²SCAN's search was repeated with twice the effort and another seed. Of their 50 lowest barriers, 37 stayed within 0.05 eV. The rest moved by a median of 24%, and three several-fold, mostly as the defect began in another form. At the full cutoff and with opposite finite differences, 12 hops' r²SCAN prefactors moved by 0.08 of a decade (root mean square; 20%), but the harmonic approximation itself wasn't tested. Converged again in cells eight times as large, in r²SCAN at the lower cutoff, 61 barriers moved by 0.10 eV (root mean square; 12% of their mean), and most where the defect rearranges the film widely. Nine more had saddles whose filled level lay over r²SCAN's conduction edge or within 0.3 eV of it, and at least four of those ionised. Even with their electrons kept at the defect, the nine fell by 25% on average (17% in HSE06 at those structures), and two by over 75%. At the same structures, 31 r²SCAN barriers differed in VASP by 0.05 eV (root mean square; 6%). Against the RPA at the same structures, 36 barriers of defects with H were on average 12% lower in r²SCAN, and 7 to 8% in HSE06 and DD-PBE0, while HISS's scattered by 12%. For 24 of bare vacancies, the root mean square difference was 5% in HSE06 and DD-PBE0, 10% in r²SCAN and 14% in HISS. ", "lab_check": "We found no measured barrier or rate that is known to be this defect's, so these values are unchecked. Models of films' anneals and transistors' drift that were built on like calculations have missed their tests against measurements.", "cell": {"atoms": "In24 Ga48 O108", "side_Å": 13.1, "film's_density_g/cm³": 5.82}, "site": "cell 4, site 93 (InGa2), an O that was chosen at random, apart from its cell's others, but its defect then led to a lower form of the cell, in which it needn't be a typical one", "charges": [{"charge": "+2", "start": {"vacant_O_site_in_the_perfect_film": {"its_metals_(and_how_many_O_each_has)": "Ga at 1.86 Å (4 O), Ga at 1.89 Å (5 O), In at 2.12 Å (5 O)", "Bader_charge_e": -1.31, "electron's_potential_energy_over_the_mean_at_O_eV": -0.32}}, "search": "13 relaxations at neighbouring places, 33 NEBs and 36 saddles", "hops": [{"hop": "the vacancy moves", "saddles_on_the_way": 2, "at_the_highest": "a rearrangement on the way", "film's_change": {"furthest_move": "O by 2.37 Å", "move_over_0.5_Å": "19 O, 3 In and 4 Ga", "bonds_broken": "8 In–O and 7 Ga–O", "bonds_made": "4 In–O and 5 Ga–O"}, "saddle": {"its_unstable_mode_moves_most": "O", "moving_O's_metals": "Ga at 1.83 Å (4 O), Ga at 1.97 Å (5 O), Ga at 2.12 Å (5 O)", "atoms_within_3.5_Å_of_the_moving_O_xyz": "O 0.00 0.00 0.00; Ga 1.16 -0.13 -1.41; Ga 0.05 1.80 0.79; Ga -2.07 0.15 -0.41; O -1.41 1.98 -0.36; Ga 1.49 -1.69 1.05; O 2.54 -0.62 -0.29; O 0.37 -2.67 -0.08; O -2.39 -0.47 1.30; O 1.94 2.04 0.52; O -2.05 -1.42 -1.51; O -0.56 1.35 2.55; O 0.25 -1.92 2.40; In -1.43 -2.50 1.16; O 0.72 -1.24 -2.80; O 1.49 1.41 -2.52; Ga -1.08 -1.00 -3.03; Ga 3.27 0.80 0.72", "imaginary_wavenumber_cm⁻¹": 86}, "end": {"metals_about_the_emptied_site": "In2Ga2"}, "end_over_the_start_eV": {"r²SCAN": -0.57, "HSE06": -0.73, "DD-PBE0": -0.76, "HISS": -0.94, "HSE06, relaxed": -0.77}, "barrier_eV": {"r²SCAN": 0.77, "HSE06": 0.84, "DD-PBE0": 0.87, "HISS": 0.99, "HSE06, relaxed": 0.84}, "barrier's_range_across_methods": {"eV": 0.22, "percent_of_their_mean": 26}, "zero-point_change_eV": -0.03, "other_saddles_that_slow_it": [{"over_r²SCAN's_highest_eV": {"r²SCAN": -0.11, "HSE06": -0.27, "DD-PBE0": -0.31, "HISS": -0.5}, "imaginary_wavenumber_cm⁻¹": 63, "zero-point_change_eV": 0.02, "prefactor_THz": {"100 °C": 5.6, "250 °C": 6.8, "400 °C": 7.5}}], "rates": {"100 °C": {"prefactor_THz": 32.0, "log10_of_the_rate_per_second": {"r²SCAN": 3.0, "HSE06": 2.2, "DD-PBE0": 1.8, "HISS": 0.1, "HSE06, relaxed": 2.2}, "range_in_decades": 2.9}, "250 °C": {"prefactor_THz": 29.0, "log10_of_the_rate_per_second": {"r²SCAN": 5.9, "HSE06": 5.4, "DD-PBE0": 5.1, "HISS": 3.9, "HSE06, relaxed": 5.4}, "range_in_decades": 2.0}, "400 °C": {"prefactor_THz": 28.0, "log10_of_the_rate_per_second": {"r²SCAN": 7.5, "HSE06": 7.2, "DD-PBE0": 7.0, "HISS": 6.0, "HSE06, relaxed": 7.2}, "range_in_decades": 1.5}}, "notes": ["Its rates count the other saddle given too, while the barrier and the prefactor beside them are those of r²SCAN's highest alone. A height over it is from single points at both saddles, as the search left them, with spin tested only at a narrow gap. Relaxed HSE06 takes HSE06's."]}, {"hop": "the vacancy moves", "saddles_on_the_way": 2, "film's_change": {"furthest_move": "O by 3.13 Å", "move_over_0.5_Å": "7 O, 2 In and 1 Ga", "bonds_broken": "8 In–O and 6 Ga–O", "bonds_made": "6 In–O and 4 Ga–O"}, "saddle": {"its_unstable_mode_moves_most": "O", "moving_O's_metals": "Ga at 1.92 Å (5 O), In at 2.16 Å (6 O), Ga at 2.33 Å (5 O), In at 2.47 Å (6 O)", "atoms_within_3.5_Å_of_the_moving_O_xyz": "O 0.00 0.00 0.00; Ga 0.11 -0.56 -1.83; In 0.18 1.72 1.30; Ga 1.90 -0.88 1.02; In -2.43 -0.37 0.20; O -1.27 -1.86 -1.09; O -1.77 0.99 1.66; O 1.57 -2.19 -0.30; O 2.07 0.86 1.60; O 1.50 0.58 -2.31; O -0.98 0.83 -2.70; Ga -0.17 -3.02 -0.18; Ga -1.34 2.50 -1.51; O 1.40 -1.54 2.77; O 1.32 3.19 0.13", "imaginary_wavenumber_cm⁻¹": 151}, "end": {"metals_about_the_emptied_site": "InGa3"}, "end_over_the_start_eV": {"r²SCAN": -1.69, "HSE06": -1.86, "DD-PBE0": -1.91, "HISS": -2.15, "HSE06, relaxed": -1.91}, "barrier_eV": {"r²SCAN": 0.84, "HSE06": 0.88, "DD-PBE0": 0.92, "HISS": 1.03, "HSE06, relaxed": 0.77}, "barrier's_range_across_methods": {"eV": 0.26, "percent_of_their_mean": 30}, "zero-point_change_eV": -0.05, "other_saddles_that_slow_it": [{"over_r²SCAN's_highest_eV": {"r²SCAN": -0.06, "HSE06": -0.04, "DD-PBE0": -0.05, "HISS": -0.03}, "imaginary_wavenumber_cm⁻¹": 86, "zero-point_change_eV": -0.03, "prefactor_THz": {"100 °C": 32.0, "250 °C": 29.0, "400 °C": 28.0}}], "rates": {"100 °C": {"prefactor_THz": 160.0, "log10_of_the_rate_per_second": {"r²SCAN": 2.7, "HSE06": 2.0, "DD-PBE0": 1.5, "HISS": -0.1, "HSE06, relaxed": 3.5}, "range_in_decades": 3.6}, "250 °C": {"prefactor_THz": 140.0, "log10_of_the_rate_per_second": {"r²SCAN": 5.8, "HSE06": 5.2, "DD-PBE0": 4.9, "HISS": 3.7, "HSE06, relaxed": 6.3}, "range_in_decades": 2.6}, "400 °C": {"prefactor_THz": 130.0, "log10_of_the_rate_per_second": {"r²SCAN": 7.5, "HSE06": 7.0, "DD-PBE0": 6.8, "HISS": 5.9, "HSE06, relaxed": 7.9}, "range_in_decades": 2.0}}, "notes": ["Its rates count the other saddle given too, while the barrier and the prefactor beside them are those of r²SCAN's highest alone. A height over it is from single points at both saddles, as the search left them, with spin tested only at a narrow gap. Relaxed HSE06 takes HSE06's."]}, {"hop": "the vacancy moves", "saddles_on_the_way": 3, "at_the_highest": "a rearrangement on the way", "film's_change": {"furthest_move": "O by 2.17 Å", "move_over_0.5_Å": "15 O, 3 In and 4 Ga", "bonds_broken": "8 In–O and 7 Ga–O", "bonds_made": "5 In–O and 5 Ga–O"}, "saddle": {"its_unstable_mode_moves_most": "O", "moving_O's_metals": "Ga at 1.94 Å (5 O), Ga at 2.04 Å (5 O), Ga at 2.34 Å (6 O), In at 2.55 Å (7 O)", "atoms_within_3.5_Å_of_the_moving_O_xyz": "O 0.00 0.00 0.00; Ga 1.91 -0.01 0.36; Ga -0.13 -1.87 -0.80; Ga 0.26 0.32 -2.30; O 1.70 -1.17 -1.24; O -1.24 -0.83 -1.99; In -2.37 0.71 -0.63; O -0.85 1.86 -1.67; Ga -0.12 -1.36 2.31; In 0.18 2.68 0.41; O -0.11 -2.59 0.89; O 1.63 -0.66 2.14; O 2.04 1.82 0.61; O -1.74 2.11 0.87; O -1.35 -0.06 2.87", "imaginary_wavenumber_cm⁻¹": 132}, "end": {"metals_about_the_emptied_site": "InGa2"}, "end_over_the_start_eV": {"r²SCAN": -0.07, "HSE06": -0.31, "DD-PBE0": -0.36, "HISS": -0.59, "HSE06, relaxed": -0.33}, "barrier_eV": {"r²SCAN": 1.05, "HSE06": 1.12, "DD-PBE0": 1.14, "HISS": 1.27, "HSE06, relaxed": 1.11}, "barrier's_range_across_methods": {"eV": 0.23, "percent_of_their_mean": 20}, "zero-point_change_eV": -0.03, "rates": {"100 °C": {"prefactor_THz": 53.0, "log10_of_the_rate_per_second": {"r²SCAN": -0.4, "HSE06": -1.4, "DD-PBE0": -1.7, "HISS": -3.5, "HSE06, relaxed": -1.3}, "range_in_decades": 3.1}, "250 °C": {"prefactor_THz": 50.0, "log10_of_the_rate_per_second": {"r²SCAN": 3.6, "HSE06": 2.9, "DD-PBE0": 2.7, "HISS": 1.4, "HSE06, relaxed": 3.0}, "range_in_decades": 2.2}, "400 °C": {"prefactor_THz": 50.0, "log10_of_the_rate_per_second": {"r²SCAN": 5.9, "HSE06": 5.3, "DD-PBE0": 5.2, "HISS": 4.2, "HSE06, relaxed": 5.4}, "range_in_decades": 1.7}}}, {"hop": "the vacancy moves", "saddles_on_the_way": 6, "at_the_highest": "a rearrangement on the way", "film's_change": {"furthest_move": "O by 2.35 Å", "move_over_0.5_Å": "13 O, 1 In and 6 Ga", "bonds_broken": "5 In–O and 9 Ga–O", "bonds_made": "4 In–O and 5 Ga–O"}, "saddle": {"its_unstable_mode_moves_most": "O", "moving_O's_metals": "Ga at 1.82 Å (4 O), Ga at 1.85 Å (4 O)", "atoms_within_3.5_Å_of_the_moving_O_xyz": "O 0.00 0.00 0.00; Ga 0.42 0.24 1.76; Ga 0.19 -1.40 -1.19; In -2.14 -1.41 0.78; O -0.66 -1.25 2.29; Ga 0.89 2.54 -0.58; O -0.31 -0.49 -2.73; O 2.00 1.18 1.65; O -1.17 -2.54 -0.75; O 2.12 1.42 -1.51; O -2.91 -0.05 -0.68; Ga 1.41 0.24 -2.72; O 1.99 -1.40 -1.95; O -0.51 1.45 2.83; O 0.11 3.34 0.94"}, "end": {"metals_about_the_emptied_site": "Ga3"}, "end_over_the_start_eV": {"r²SCAN": 0.73, "HSE06": 0.64, "DD-PBE0": 0.6, "HISS": 0.46, "HSE06, relaxed": 0.61}, "barrier_eV": {"r²SCAN": 1.07, "HSE06": 1.05, "DD-PBE0": 1.02, "HISS": 0.97, "HSE06, relaxed": 1.01}, "barrier's_range_across_methods": {"eV": 0.11, "percent_of_their_mean": 10}, "notes": ["It has no rates, as the start or the saddle has another imaginary mode, or the saddle none."]}]}, {"charge": "0", "start": {"vacant_O_site_in_the_perfect_film": {"its_metals_(and_how_many_O_each_has)": "Ga at 1.86 Å (4 O), Ga at 1.89 Å (5 O), In at 2.12 Å (5 O)", "Bader_charge_e": -1.31, "electron's_potential_energy_over_the_mean_at_O_eV": -0.32}, "trapped_electrons": {"of_the_highest_filled_level": "In with 3 O has 19% (and gains 0.64 e), Ga with 3 O has 15% (and gains 0.56 e)", "closest_of_those_metals": "In–Ga at 2.67 Å, against 3.54 in the perfect film"}}, "search": "14 relaxations at neighbouring places, 51 NEBs and 51 saddles", "ionising": "It can give electrons to the conduction band. In r²SCAN the lowest such way found has its top 0.89 eV over the start. That is only an upper bound, and has no rate, since the band lies well over its true edge at this k-point. That way is lower than any hop that was found at this charge, so in r²SCAN it would probably ionise first.", "hops": [{"hop": "the vacancy moves", "saddles_on_the_way": 4, "at_the_highest": "a rearrangement on the way", "film's_change": {"furthest_move": "O by 3.55 Å", "move_over_0.5_Å": "4 O, 4 Ga and 1 In", "bonds_broken": "6 Ga–O", "bonds_made": "4 In–O and 5 Ga–O"}, "saddle": {"its_unstable_mode_moves_most": "O", "moving_O's_metals": "Ga at 1.91 Å (4 O), Ga at 2.01 Å (4 O), Ga at 2.01 Å (4 O), In at 2.52 Å (4 O)", "atoms_within_3.5_Å_of_the_moving_O_xyz": "O 0.00 0.00 0.00; Ga 0.37 -0.15 1.87; Ga 0.87 1.67 -0.69; Ga 0.08 -1.76 -0.97; In -2.22 1.20 -0.06; O -0.21 -1.88 2.00; O -0.41 -0.98 -2.57; O 2.15 0.72 -1.67; O 2.03 0.59 1.93; O -2.94 -0.75 -0.29; Ga 1.39 -0.50 -2.81; O -0.43 1.03 3.06; O 0.08 2.53 -2.12; O -1.08 -3.11 -0.49; In -2.16 -2.29 1.19; O 1.88 -2.08 -1.91", "imaginary_wavenumber_cm⁻¹": 133}, "end": {"trapped_electrons": {"of_the_highest_filled_level": "Ga with 3 O has 26% (and gains 0.78 e), Ga with 3 O has 15% (and gains 0.41 e)", "closest_of_those_metals": "Ga–Ga at 2.46 Å, against 2.75 in the perfect film"}, "metals_about_the_emptied_site": "Ga3"}, "end_over_the_start_eV": {"r²SCAN": -0.28, "HSE06": -0.27, "DD-PBE0": -0.3, "HISS": -0.37, "HSE06, relaxed": -0.3}, "barrier_eV": {"r²SCAN": 1.1, "HSE06": 1.37, "DD-PBE0": 1.53, "HISS": 1.85, "HSE06, relaxed": 1.34}, "barrier's_range_across_methods": {"eV": 0.75, "percent_of_their_mean": 52}, "zero-point_change_eV": -0.08, "rates": {"100 °C": {"prefactor_THz": 16000.0, "log10_of_the_rate_per_second": {"DD-PBE0": -4.5}}, "250 °C": {"prefactor_THz": 14000.0, "log10_of_the_rate_per_second": {"DD-PBE0": 1.3}}, "400 °C": {"prefactor_THz": 13000.0, "log10_of_the_rate_per_second": {"DD-PBE0": 4.6}}}, "notes": ["At the saddle, in r²SCAN, HSE06, HISS and relaxed HSE06, the highest filled level lies over the conduction edge or within 0.3 eV of it, so in a larger cell the band may take its electrons.", "Its prefactor is unusually large, as the modes are much softer at the saddle. The harmonic rate may be too high, or another of its saddles may limit it."]}], "notes": ["Its first way out only rearranged the O about it, while its electrons stayed on the same two metals. The search went on past such minima, and counted them as its own site."]}], "note_on_the_runs": "A run of rough relaxations has up to four, with the time of all and the steps of the longest.", "run_times": ["rough r²SCAN relaxations of a search, in our DFT code, 7 runs (179 atoms): 40 to 580 s each on 8 vCPUs (AMD EPYC).", "rough r²SCAN bands, with their saddles and descents, in our DFT code, 61 runs (179 atoms): 94 to 4,439 s each on 8 vCPUs (AMD EPYC, Intel Xeon).", "rough r²SCAN relaxations of a search, in our DFT code, 12 runs (179 atoms): 190 to 1,597 s each on 4 vCPUs (AMD EPYC, Intel Xeon).", "rough r²SCAN bands, with their saddles and descents, in our DFT code, 71 runs (179 atoms): 242 to 7,594 s each on 4 vCPUs (AMD EPYC, Intel Xeon).", "r²SCAN saddle search and single point, in our DFT code, 6 runs (179 atoms): 333 to 820 s each on 8 vCPUs (AMD EPYC, Intel Xeon).", "single points in HSE06, DD-PBE0, HISS, with the search for lower states, in our DFT code, 4 runs (179 atoms): 43 to 160 s each on one H100.", "HSE06 saddle search and single point, in our DFT code, 2 runs (179 atoms): 36 to 43 s each on one H100.", "r²SCAN relaxation and single point, in our DFT code, 5 runs (179 atoms): 167 to 226 s each on 8 vCPUs (AMD EPYC).", "HSE06 relaxation and single point, in our DFT code, 2 runs (179 atoms): 24 to 33 s each on one H100.", "the whole cell's rough r²SCAN force constants, by finite differences, in our DFT code, 6 runs (179 atoms): 4,250 to 13,526 s each on 16 vCPUs (AMD EPYC, Intel Xeon).", "the whole cell's rough r²SCAN force constants, by finite differences, in our DFT code, 4 runs (179 atoms): 201 to 228 s each on one H100.", "single points in HSE06, DD-PBE0, HISS, with the search for lower states, in our DFT code, 6 runs (179 atoms): 757 to 2,434 s each on 16 vCPUs (AMD EPYC, Intel Xeon).", "HSE06 saddle search and single point, in our DFT code, 3 runs (179 atoms): 1,680 to 3,899 s each on 16 vCPUs (AMD EPYC, Intel Xeon).", "HSE06 relaxation and single point, in our DFT code, 3 runs (179 atoms): 511 to 1,665 s each on 16 vCPUs (AMD EPYC, Intel Xeon).", "single points in r²SCAN, HSE06, DD-PBE0, HISS, with the search for lower states, in our DFT code, 7 runs (179 atoms): 41 to 149 s each on one H100."]}